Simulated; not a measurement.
{"material": "Pm-3m MgAu(100) on C2/m MgMoO₄(110)", "family": "metals on semiconductors and insulators", "design": {"substrate": "MgMoO4", "film": "MgAu", "fit": 1}, "method": "One abrupt interface between two stoichiometric slabs in vacuum, at 0 K, with the film strained to the substrate. Indices are on the axes of each space group's standard setting. Each crystal was relaxed beforehand in r²SCAN+rVV10 in VASP. The learned potential PET-MAD ranked its faces and endings, and with D3 chose the arrangement, and but for magnetic metals and some other magnets set the film's thinning and inner displacements and each slab's far face, which DFT holds as they are. r²SCAN+rVV10 in our DFT code (PAW, 480 eV, dipole correction) relaxed up to 6 Å on each side of the interface, and the same atoms of each slab alone, for up to three pairs of endings. The values are those of the pair with the highest work of separation less the cost of its two cuts, which is the potential's less what the bare slabs gain in DFT. Band edges are those of the unstrained bulk crystals in HSE06, plus any spin–orbit shift from r²SCAN in VASP, lined up by the atoms' potentials in each slab's middle, and followed to the interface along any field there.", "check_against_measurements": {"summary": "The barriers were compared with published measurements on 249 pairs, whatever face was measured and with a pair's two barriers related by its measured gap, and were 0.45 eV off for electrons and 0.53 for holes (root mean square), with the largest misses on wide gaps. Their differences between two substrates under one metal beat predicting none, though for electrons only narrowly without the gaps of over 5 eV, but those between two metals on one substrate didn't: they were 0.44 eV off against 0.38, though 70% of those measured at 0.2 eV or more had the right sign. The works were compared with those of 62 pairs, mostly from liquid drops on ceramics or glass and then raised by 28% (the median by which the solid metals' calculated surface energies exceed their liquids' measured surface tensions), and were 0.76 J/m² too high on average, most of all on nitrides, SiC and diamond, and their differences were worse than predicting none (1.04 against 0.54 J/m²). The dipole is unchecked. Where two metals' barriers were calculated to differ by 0.65 eV or more, the measured difference was typically a third of that, so a ranking of metals is the calculation's, and may not hold in real contacts. The 25 electron barriers that were calculated at 0.6 eV or less, with 1.5 eV or more for holes, were 0.5 eV too low on average. About a fifth of the library was added after this comparison: most of its magnets, ordered alloys and semimetals, every crystal of over 24 atoms, and those with Pr, Nd or a noble gas. Eleven electron barriers with those metals, seven of them Cr's, were then 0.77 eV off, or 0.43 without Cr on BN, which was 2.2 eV too low. Three more were stopped unfinished.", "properties": {"electron barrier": {"bar": "missed, with an error in a change of substrate of 0.63 eV, against a bar of 0.40 and 1.31 for predicting no change", "least_change_taken_as_resolved": "0.65 eV"}, "hole barrier": {"bar": "missed, with an error in a change of substrate of 0.80 eV, against a bar of 0.40 and 1.71 for predicting no change", "least_change_taken_as_resolved": "0.8 eV"}}, "failed": {"a barrier's change between two metals on one substrate": "an error of 0.44 eV, against a bar of 0.40 and 0.38 for predicting no change", "work of separation": "an error in a change of 1.04 J/m², against a bar of 0.45 and 0.54 for predicting no change"}}, "known_limit": "Against measurements of liquid metals on crystals with a gap, this method's works of separation did worse than predicting no change. They are those of ideal, clean faces, and can be many times the measured ones, above all on diamond, SiC and nitrides.", "warnings": ["Nothing tests how far the two crystals would react in time, or whether this interface could be grown. Other faces, endings or oxygen contents can give very different values."], "substrate": {"formula": "MgMoO4", "space_group": "C2/m", "lattice_lengths_A": [10.24, 9.211, 7.018], "face": "(110)", "cells_in_the_ending": 1, "outer_planes_before_relaxing": "O₂, Mg₂O₄ at 0.6 Å, Mo₂ at 1.0 Å, O₃ at 2.6 Å", "on_the_relaxed_bare_face": "each element's outermost atom lies at a depth of 0.0 Å for O, 0.5 Å for Mg and 0.8 Å for Mo", "hse06_gap_eV": 5.12, "r2scan_rvv10_gap_without_spin_orbit_coupling_eV": 4.03, "spin_orbit_coupling_included": true, "bare_ionisation_energy_eV": 7.97, "bare_electron_affinity_eV": 2.86}, "film": {"formula": "MgAu", "space_group": "Pm-3m", "lattice_lengths_A": [3.253, 3.253, 3.253], "face": "(100)", "cells_in_the_ending": 1, "outer_planes_before_relaxing": "Mg, Au at 1.6 Å", "on_the_relaxed_bare_face": "each element's outermost atom lies at a depth of 0.0 Å for Mg and 1.5 Å for Au", "note": "The lattice lengths are the unstrained crystal's, and the bare levels the strained film's.", "bare_work_function_eV": 3.48}, "fit": "9 cells of MgAu(100) on 2 of MgMoO₄(110), with [021] along [001], in 94.3 Å² and 216 atoms; the film is strained by +2.7% and −3.7% in the plane and +1.1% along its normal", "values": {"electron_barrier_eV": 0.52, "hole_barrier_eV": 4.59, "work_of_separation_J_per_m2": 1.19, "shortest_distance_across_A": 1.98, "interface_dipole_eV": 0.1}, "standard_errors": {}, "definitions": {"electron_barrier_eV": "The substrate's conduction edge less the Fermi level.", "hole_barrier_eV": "The Fermi level less the substrate's valence edge.", "work_of_separation_J_per_m2": "The energy to part the interface into two relaxed slabs, with the film still strained.", "shortest_distance_across_A": "The shortest distance between an atom of the substrate and one of the film.", "interface_dipole_eV": "How far joining raises the film's levels against the substrate's, from where a common vacuum level puts them."}, "search": ["the learned potential PET-MAD, with D3's dispersion, relaxed 32 placings of 2 pairs of endings, and has a work of separation of 1.46 J/m² for this one", "MgMoO₄ ends, before relaxing and in one cell of its face, in O₂, Mg₂O₄ at 0.6 Å, Mo₂ at 1.0 Å, O₃ at 2.6 Å", "MgAu ends, before relaxing and in one cell of its face, in Mg, Au at 1.6 Å"], "other_endings": ["in the same DFT with MgAu ending in Au, Mg at 1.6 Å, which ranks 0.75 J/m² behind: electron barrier 1.51 eV, hole barrier 3.61 eV, dipole +0.42 eV and work of separation 0.45 J/m², with a bare work function of 4.79 eV for MgAu and Au–O nearest across (its joined cell's furthest atom, of O, moved 0.23 Å)"], "bonding": "shortest distance across 1.98 Å (Mg–O, the film's atom first); contacts within 1.17 times their covalent radii and 0.7 Å of both atoms' shortest: Mg–O 19.1 per nm² at 1.98–2.22 Å", "structure": {"cell_A": [[1.559, 6.843, 0.0], [-13.773, 0.0, 0.0], [0.0, 0.0, 44.8]], "symbols": "O O Mg O O Mg O O Mo Mo O O O O Mo Mo O O Mg O O Mg O O O O Mg O O Mg O O Mo Mo O O O O Mo Mo O O Mg O O Mg O O O O Mg O O Mg O O Mo Mo O O O O Mo Mo O O Mg O O Mg O O O O Mg O O Mg O O Mo Mo O O O O Mo Mo O O Mg O O Mg O O O O Mg O O Mg O O Mo Mo O O O O Mo Mo O O Mg O O Mg O O O O Mg O O Mg O O Mo Mo O O O O Mo Mo O O Mg O O Mg O O Au Mg Au Mg Au Mg Au Mg Au Mg Au Mg Au Mg Au Mg Au Mg Au Mg Au Mg Au Mg Au Mg Au Mg Au Mg Au Mg Au Mg Au Mg Au Mg Au Mg Au Mg Au Mg Au Mg Au Mg Au Mg Au Mg Au Mg Au Mg Au Mg Au Mg Au Mg Au Mg Au Mg Au Mg Au Mg Au Mg", "substrate_atoms": 144, "positions_from_the_learned_potential_A": [[-1.37, 4.83, 6.71], [0.3, 2.54, 6.96], [-1.75, 2.88, 7.17], [-1.72, 0.81, 6.94], [-5.47, 5.37, 7.14], [-6.57, 0.49, 7.33], [-3.75, 3.11, 7.14], [-4.56, 0.21, 7.2], [-1.4, 6.41, 7.49], [-5.33, 3.68, 7.64], [-1.88, 3.07, 9.14], [-1.1, 6.16, 9.2], [-6.27, 0.65, 9.29], [-5.54, 3.63, 9.37], [-2.13, 2.99, 10.85], [-6.01, 0.25, 10.96], [-2.89, 6.38, 11.21], [-3.7, 3.53, 11.32], [-0.86, 6.2, 11.23], [-1.98, 1.32, 11.34], [1.2, 5.84, 11.32], [-5.68, 3.79, 11.4], [-0.9, 4.11, 11.66], [-5.99, 1.81, 11.86], [-0.68, 6.26, 13.34], [-5.78, 3.97, 13.54], [-0.99, 4.29, 13.79], [-0.98, 2.24, 13.9], [-4.71, 6.76, 13.94], [-5.81, 1.88, 13.94], [-2.98, 4.51, 14.0], [-3.78, 1.67, 14.02], [-2.21, 0.96, 14.27], [-4.58, 5.07, 14.41], [-1.03, 4.52, 15.79], [-1.95, 0.56, 15.94], [-5.56, 2.08, 15.96], [-4.92, 4.96, 16.11], [-1.37, 4.41, 17.49], [-5.3, 1.67, 17.63], [-3.73, 0.96, 17.88], [-2.97, 4.96, 17.9], [-1.7, 0.75, 17.95], [-1.24, 2.72, 17.96], [-6.53, 0.39, 18.0], [-4.96, 5.19, 18.11], [-0.17, 5.51, 18.36], [-5.27, 3.22, 18.56], [-1.51, 0.82, 20.04], [-5.05, 5.37, 20.24], [-0.24, 5.68, 20.43], [-0.29, 3.64, 20.67], [-5.55, 1.3, 20.61], [-5.09, 3.24, 20.6], [-2.21, 5.94, 20.49], [-3.06, 3.11, 20.67], [-1.52, 2.36, 20.94], [-3.78, 6.45, 21.0], [-0.31, 6.09, 22.42], [-1.37, 1.96, 22.7], [-4.54, 2.67, 22.79], [-3.9, 6.25, 22.74], [-0.7, 6.83, 23.94], [-3.92, 2.35, 24.36], [-2.11, 2.63, 25.21], [-3.96, 0.37, 24.92], [-0.41, 3.14, 24.11], [-0.77, 5.03, 24.91], [-5.65, 2.1, 25.37], [-4.22, 6.2, 24.64], [-0.79, 0.31, 25.12], [-4.07, 4.28, 25.08], [-8.26, 4.83, 6.71], [-6.59, 2.54, 6.96], [-8.63, 2.88, 7.17], [-8.61, 0.81, 6.94], [-12.36, 5.37, 7.14], [-13.45, 0.49, 7.33], [-10.64, 3.11, 7.14], [-11.44, 0.21, 7.2], [-8.28, 6.41, 7.49], [-12.22, 3.68, 7.64], [-8.77, 3.07, 9.14], [-7.99, 6.16, 9.2], [-13.15, 0.65, 9.29], [-12.42, 3.63, 9.37], [-9.01, 2.99, 10.85], [-12.9, 0.25, 10.96], [-9.78, 6.38, 11.21], [-10.59, 3.53, 11.32], [-7.75, 6.2, 11.23], [-8.86, 1.32, 11.34], [-5.69, 5.84, 11.32], [-12.57, 3.79, 11.4], [-7.79, 4.11, 11.66], [-12.88, 1.81, 11.86], [-7.57, 6.26, 13.34], [-12.66, 3.97, 13.54], [-7.88, 4.29, 13.79], [-7.87, 2.24, 13.9], [-11.59, 6.76, 13.94], [-12.69, 1.88, 13.94], [-9.87, 4.51, 14.0], [-10.67, 1.67, 14.02], [-9.09, 0.96, 14.27], [-11.47, 5.07, 14.41], [-7.92, 4.52, 15.79], [-8.84, 0.56, 15.94], [-12.45, 2.08, 15.96], [-11.81, 4.96, 16.11], [-8.26, 4.41, 17.49], [-12.19, 1.67, 17.63], [-10.62, 0.96, 17.88], [-9.85, 4.96, 17.9], [-8.59, 0.75, 17.95], [-8.13, 2.72, 17.96], [-13.41, 0.39, 18.0], [-11.84, 5.19, 18.11], [-7.06, 5.51, 18.36], [-12.15, 3.22, 18.56], [-8.4, 0.82, 20.04], [-11.94, 5.37, 20.24], [-7.13, 5.67, 20.41], [-7.14, 3.61, 20.65], [-12.47, 1.35, 20.7], [-11.99, 3.3, 20.72], [-9.11, 5.99, 20.49], [-9.97, 3.07, 20.92], [-8.38, 2.34, 21.0], [-10.68, 6.48, 21.0], [-7.19, 5.9, 22.43], [-8.04, 1.91, 22.67], [-12.21, 3.53, 22.88], [-10.77, 6.29, 22.74], [-7.54, 5.99, 24.13], [-11.14, 3.46, 24.34], [-9.49, 2.82, 25.03], [-9.08, 6.56, 24.98], [-7.53, 2.34, 24.52], [-7.11, 4.35, 24.88], [-12.51, 2.15, 25.04], [-12.63, 0.19, 24.52], [-7.67, 0.13, 24.99], [-11.27, 5.13, 25.31], [-6.89, 1.89, 38.09], [-5.69, 3.79, 36.61], [-6.89, 1.89, 34.89], [-5.69, 3.79, 33.27], [-6.83, 1.95, 31.57], [-5.56, 3.9, 29.92], [-6.94, 2.12, 28.42], [-5.67, 3.88, 26.34], [-10.13, 1.13, 38.09], [-8.93, 3.03, 36.61], [-10.12, 1.13, 34.89], [-8.92, 3.03, 33.27], [-10.12, 1.1, 31.62], [-9.0, 3.03, 30.04], [-10.15, 0.95, 28.41], [-9.15, 2.96, 27.0], [-13.36, 0.37, 38.09], [-12.16, 2.27, 36.61], [-13.35, 0.37, 34.89], [-12.16, 2.27, 33.27], [-13.39, 0.35, 31.63], [-12.22, 2.2, 30.03], [-13.38, 0.19, 28.36], [-12.24, 2.17, 27.0], [-1.26, 6.45, 38.09], [-1.62, 1.51, 36.61], [-1.26, 6.45, 34.89], [-1.62, 1.51, 33.27], [-1.28, 6.51, 31.64], [-1.58, 1.52, 29.93], [-1.23, 6.46, 28.28], [-1.47, 1.49, 26.71], [-4.5, 5.69, 38.09], [-4.85, 0.75, 36.61], [-4.49, 5.69, 34.89], [-4.85, 0.75, 33.27], [-4.46, 5.72, 31.63], [-4.86, 0.77, 29.91], [-4.18, 5.59, 28.04], [-4.83, 0.96, 26.86], [-7.73, 4.93, 38.09], [-6.53, 6.83, 36.61], [-7.72, 4.93, 34.89], [-6.53, 6.83, 33.27], [-7.67, 4.91, 31.6], [-8.02, 0.01, 30.02], [-7.7, 4.93, 28.33], [-7.88, 0.06, 27.03], [-10.96, 4.17, 38.09], [-9.76, 6.07, 36.61], [-10.96, 4.17, 34.89], [-9.76, 6.07, 33.27], [-11.01, 4.15, 31.66], [-9.78, 6.0, 30.06], [-11.12, 4.13, 28.48], [-9.8, 5.86, 26.77], [-0.42, 3.41, 38.09], [0.78, 5.31, 36.61], [-0.42, 3.41, 34.89], [0.78, 5.31, 33.27], [-0.44, 3.39, 31.64], [0.69, 5.31, 30.06], [-0.44, 3.57, 28.24], [0.74, 5.41, 26.29], [-3.66, 2.65, 38.09], [-2.46, 4.55, 36.61], [-3.65, 2.65, 34.89], [-2.45, 4.55, 33.27], [-3.64, 2.64, 31.61], [-2.41, 4.6, 30.03], [-3.51, 2.72, 28.38], [-2.3, 4.41, 26.14]], "relaxed_positions_A": [[-1.37, 4.83, 6.71], [0.3, 2.54, 6.96], [-1.75, 2.88, 7.17], [-1.72, 0.81, 6.94], [-5.47, 5.37, 7.14], [-6.57, 0.49, 7.33], [-3.75, 3.11, 7.14], [-4.56, 0.21, 7.2], [-1.4, 6.41, 7.49], [-5.33, 3.68, 7.64], [-1.88, 3.07, 9.14], [-1.1, 6.16, 9.2], [-6.27, 0.65, 9.29], [-5.54, 3.63, 9.37], [-2.13, 2.99, 10.85], [-6.01, 0.25, 10.96], [-2.89, 6.38, 11.21], [-3.7, 3.53, 11.32], [-0.86, 6.2, 11.23], [-1.98, 1.32, 11.34], [1.2, 5.84, 11.32], [-5.68, 3.79, 11.4], [-0.9, 4.11, 11.66], [-5.99, 1.81, 11.86], [-0.68, 6.26, 13.34], [-5.78, 3.97, 13.54], [-0.99, 4.29, 13.79], [-0.98, 2.24, 13.9], [-4.71, 6.76, 13.94], [-5.81, 1.88, 13.94], [-2.98, 4.51, 14.0], [-3.78, 1.67, 14.02], [-2.21, 0.96, 14.27], [-4.58, 5.07, 14.41], [-1.03, 4.52, 15.79], [-1.95, 0.56, 15.94], [-5.56, 2.08, 15.96], [-4.92, 4.96, 16.11], [-1.37, 4.41, 17.49], [-5.3, 1.67, 17.63], [-3.73, 0.96, 17.88], [-2.97, 4.96, 17.9], [-1.7, 0.75, 17.95], [-1.24, 2.72, 17.96], [-6.53, 0.39, 18.0], [-4.96, 5.19, 18.11], [-0.17, 5.51, 18.36], [-5.27, 3.22, 18.56], [-1.51, 0.82, 20.04], [-5.05, 5.37, 20.24], [-0.23, 5.69, 20.47], [-0.27, 3.64, 20.64], [-5.56, 1.27, 20.53], [-5.08, 3.21, 20.68], [-2.21, 5.93, 20.43], [-3.07, 3.15, 20.57], [-1.54, 2.4, 20.91], [-3.77, 6.44, 20.98], [-0.33, 6.08, 22.41], [-1.43, 2.06, 22.66], [-4.55, 2.63, 22.72], [-3.89, 6.25, 22.71], [-0.76, 6.73, 23.97], [-3.96, 2.31, 24.32], [-2.16, 2.57, 25.22], [-4.02, 0.31, 24.88], [-0.44, 3.1, 24.14], [-0.8, 4.96, 24.96], [-5.63, 2.07, 25.37], [-4.25, 6.11, 24.61], [-0.83, 0.24, 25.12], [-4.07, 4.21, 25.05], [-8.26, 4.83, 6.71], [-6.59, 2.54, 6.96], [-8.63, 2.88, 7.17], [-8.61, 0.81, 6.94], [-12.36, 5.37, 7.14], [-13.45, 0.49, 7.33], [-10.64, 3.11, 7.14], [-11.44, 0.21, 7.2], [-8.28, 6.41, 7.49], [-12.22, 3.68, 7.64], [-8.77, 3.07, 9.14], [-7.99, 6.16, 9.2], [-13.15, 0.65, 9.29], [-12.42, 3.63, 9.37], [-9.01, 2.99, 10.85], [-12.9, 0.25, 10.96], [-9.78, 6.38, 11.21], [-10.59, 3.53, 11.32], [-7.75, 6.2, 11.23], [-8.86, 1.32, 11.34], [-5.69, 5.84, 11.32], [-12.57, 3.79, 11.4], [-7.79, 4.11, 11.66], [-12.88, 1.81, 11.86], [-7.57, 6.26, 13.34], [-12.66, 3.97, 13.54], [-7.88, 4.29, 13.79], [-7.87, 2.24, 13.9], [-11.59, 6.76, 13.94], [-12.69, 1.88, 13.94], [-9.87, 4.51, 14.0], [-10.67, 1.67, 14.02], [-9.09, 0.96, 14.27], [-11.47, 5.07, 14.41], [-7.92, 4.52, 15.79], [-8.84, 0.56, 15.94], [-12.45, 2.08, 15.96], [-11.81, 4.96, 16.11], [-8.26, 4.41, 17.49], [-12.19, 1.67, 17.63], [-10.62, 0.96, 17.88], [-9.85, 4.96, 17.9], [-8.59, 0.75, 17.95], [-8.13, 2.72, 17.96], [-13.41, 0.39, 18.0], [-11.84, 5.19, 18.11], [-7.06, 5.51, 18.36], [-12.15, 3.22, 18.56], [-8.4, 0.82, 20.04], [-11.94, 5.37, 20.24], [-7.13, 5.67, 20.47], [-7.15, 3.6, 20.65], [-12.43, 1.35, 20.65], [-12.01, 3.32, 20.89], [-9.11, 5.97, 20.4], [-9.97, 3.06, 20.97], [-8.38, 2.33, 21.03], [-10.65, 6.48, 20.97], [-7.22, 5.87, 22.44], [-8.05, 1.89, 22.68], [-12.25, 3.6, 22.98], [-10.69, 6.29, 22.7], [-7.54, 5.93, 24.15], [-11.21, 3.43, 24.5], [-9.57, 2.74, 25.04], [-9.04, 6.55, 24.97], [-7.55, 2.26, 24.57], [-7.12, 4.29, 24.9], [-12.51, 2.01, 24.96], [-12.66, 0.11, 24.48], [-7.67, 0.07, 24.99], [-11.21, 5.14, 25.29], [-6.92, 1.85, 38.09], [-5.72, 3.76, 36.61], [-6.91, 1.86, 34.89], [-5.72, 3.76, 33.27], [-6.88, 1.91, 31.59], [-5.61, 3.85, 29.94], [-6.97, 2.06, 28.42], [-5.67, 3.85, 26.34], [-10.15, 1.09, 38.09], [-8.95, 3.0, 36.61], [-10.15, 1.1, 34.89], [-8.95, 3.0, 33.27], [-10.15, 1.06, 31.63], [-9.01, 2.98, 30.08], [-10.2, 0.94, 28.48], [-9.17, 2.92, 27.02], [-13.39, 0.33, 38.09], [-12.19, 2.23, 36.61], [-13.38, 0.34, 34.89], [-12.18, 2.24, 33.27], [-13.4, 0.32, 31.63], [-12.25, 2.19, 30.04], [-13.36, 0.17, 28.37], [-12.26, 2.19, 26.96], [-1.29, 6.42, 38.09], [-1.65, 1.47, 36.61], [-1.28, 6.42, 34.89], [-1.64, 1.48, 33.27], [-1.31, 6.47, 31.62], [-1.59, 1.48, 29.94], [-1.26, 6.42, 28.3], [-1.49, 1.44, 26.71], [-4.52, 5.66, 38.09], [-4.88, 0.71, 36.61], [-4.52, 5.66, 34.89], [-4.88, 0.71, 33.27], [-4.49, 5.68, 31.65], [-4.91, 0.72, 29.94], [-4.25, 5.54, 28.04], [-4.86, 0.88, 26.86], [-7.76, 4.9, 38.09], [-6.56, 6.8, 36.61], [-7.75, 4.9, 34.89], [-6.55, 6.8, 33.27], [-7.71, 4.87, 31.61], [-8.03, -0.04, 30.03], [-7.75, 4.89, 28.38], [-7.97, 0.01, 27.02], [-10.99, 4.14, 38.09], [-9.79, 6.04, 36.61], [-10.98, 4.14, 34.89], [-9.79, 6.04, 33.27], [-11.04, 4.12, 31.67], [-9.8, 5.97, 30.09], [-11.09, 4.12, 28.52], [-9.77, 5.87, 26.78], [-0.45, 3.38, 38.09], [0.75, 5.28, 36.61], [-0.45, 3.38, 34.89], [0.75, 5.28, 33.27], [-0.46, 3.36, 31.64], [0.68, 5.28, 30.05], [-0.48, 3.53, 28.24], [0.74, 5.35, 26.33], [-3.68, 2.62, 38.09], [-2.49, 4.52, 36.61], [-3.68, 2.62, 34.89], [-2.48, 4.52, 33.27], [-3.66, 2.6, 31.61], [-2.45, 4.55, 30.02], [-3.57, 2.65, 28.42], [-2.34, 4.34, 26.18]], "largest_force_eV_per_A": 0.067}, "run_times": ["structure search with the learned potential PET-MAD and D3 (216 atoms): 545 s on 16 vCPUs (AMD EPYC).", "r²SCAN+rVV10 potentials and edges of a bulk crystal in our DFT code (24 atoms): 17 s on 16 vCPUs (Intel Xeon).", "HSE06 band edges of a bulk crystal in our DFT code (24 atoms): 19 s on 60 vCPUs (AMD EPYC).", "r²SCAN+rVV10 relaxation of a slab in our DFT code, 5 runs (72 to 216 atoms): 32 to 1,291 s each on 16 vCPUs (AMD EPYC).", "r²SCAN+rVV10 single point of a slab in our DFT code, 2 runs (216 atoms): 495 to 613 s each on 60 vCPUs (AMD EPYC).", "r²SCAN+rVV10 single point of a slab in our DFT code, 3 runs (72 to 144 atoms): 62 to 283 s each on 16 vCPUs (AMD EPYC)."]}